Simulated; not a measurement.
{"formula": "Y4Ti3O12", "space_group": "P-1", "property": "Bader charges", "method": {"name": "r²SCAN, with Bader's analysis of the density", "program": "our DFT code", "known_error": "In our tests on over 100 crystals, our DFT code's and VASP's mean charges of an element differed by 0.01 e in the median, and by about 0.3 e at most, in perchlorates, where our DFT code's match a calculation with all the electrons."}, "notes": ["Sites are numbered by element in the order of the structure's list, and are given only where an element's atoms differ by 0.05 e or more.", "A Bader charge is not an oxidation state: in a salt it's usually smaller, and in an alloy it also counts how the atoms share the space.", "Our own script averages the atoms' charges, and gives any maximum of the density on a bond between two like atoms of a non-metal or metalloid to those atoms.", "The remaining notes are on the crystal's structure and ground state.", "In a wide-gap oxide of Ti, V, Nb, Ta, Mo or W, the gap in r²SCAN is typically 0 to 15% below the measured edge of absorption, by our tests."], "caution": "The crystal's structure or ground state is in some doubt; see the notes after the results.", "structure": {"cell": {"a": 6.171, "b": 6.386, "c": 12.791, "alpha": 99.35, "beta": 102.93, "gamma": 96.06}, "sites": [["Y", "2i", 0.1067, 0.1364, 0.4063], ["Y", "2i", 0.2251, 0.3956, 0.688], ["Y", "2i", 0.209, 0.402, 0.1808], ["Y", "2i", 0.3724, 0.709, 0.9569], ["Ti", "2i", 0.0625, 0.1518, 0.8946], ["Ti", "2i", 0.3286, 0.646, 0.443], ["Ti", "2i", 0.4981, 0.9738, 0.7155], ["O", "2i", 0.0242, 0.7765, 0.98], ["O", "2i", 0.0941, 0.4077, 0.8447], ["O", "2i", 0.0914, 0.432, 0.3403], ["O", "2i", 0.0922, 0.8064, 0.4581], ["O", "2i", 0.1742, 0.0315, 0.2148], ["O", "2i", 0.2166, 0.0507, 0.6998], ["O", "2i", 0.4136, 0.5376, 0.0901], ["O", "2i", 0.33, 0.4321, 0.5331], ["O", "2i", 0.3303, 0.0649, 0.9311], ["O", "2i", 0.4083, 0.7129, 0.3139], ["O", "2i", 0.4375, 0.7224, 0.7702], ["O", "2i", 0.4847, 0.1384, 0.419]], "relaxed_in": "r²SCAN", "starting_structure": "a guess, made by putting other elements into a known structure and scaling its cell"}, "values": {"mean_charges_e": {"Y": 2.25, "Ti": 2.29, "O": -1.32}, "charges_of_unlike_sites_e": {"Ti1": 2.26, "Ti2": 2.33, "Ti3": 2.29, "O1": -1.3, "O2": -1.34, "O3": -1.36, "O4": -1.34, "O5": -1.34, "O6": -1.3, "O7": -1.41, "O8": -1.31, "O9": -1.27, "O10": -1.32, "O11": -1.35, "O12": -1.21}, "mean_basin_volumes_Å3": {"Y": 12.3, "Ti": 7.6, "O": 14.0}}, "ground_state": {"method": "r²SCAN", "program": "our DFT code", "energy_above_hull_meV_per_atom": 57, "magnetic_order": "none"}, "notes_on_the_results": {"notes": ["The remaining notes are on the crystal's structure and ground state.", "The crystal's relaxation moved far from the starting structure."]}, "run_times": {"this_property": ["Our DFT code, r²SCAN single point with Bader charges (38 atoms, 108 k-points): 71 s on 16 vCPUs (Intel Xeon)."]}}